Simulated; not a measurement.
{"material": "amorphous Si₃₄Y₂₈Ta₂₇Al₁₁ oxide", "family": "silicate, aluminate and oxynitride glasses", "design": {"Al": 11, "Mg": 0, "Sr": 0, "La": 0, "Y": 28, "Sc": 0, "Ta": 27, "Ti": 0, "nitrogen": 0}, "nominal_atomic_percent": {"Si": 11.56, "Y": 9.52, "Ta": 9.18, "Al": 3.74, "O": 65.99}, "method": "One small cell of this glass, which a learned potential quenched from the melt. r²SCAN in the DFT code relaxed the atoms without spin, in a cell whose volume the potential had set, and HSE06 was run on the result. A gap lies between a cell's highest filled and lowest empty levels at Γ, so tail and defect states count. The formation energy is from the elements' crystals and O₂ and N₂ molecules, with no correction. The quench is many orders of magnitude faster than any real melt's, and the glass has no hydrogen or pores, so a deposited film may be denser or lighter. This composition may crystallise or unmix when it is really melted.", "check_against_measurements": "None of these values has been checked against measurements.", "atoms_in_the_cell": {"Al": 3, "O": 53, "Si": 9, "Ta": 8, "Y": 7}, "shows_crystalline_order": false, "formation_energy_ev_per_atom": -3.161, "r2scan_gap_ev": 4.336, "hse06_gap_ev": 5.479, "relaxation": {"converged": true, "steps": 10, "energy_change_ev": -0.269, "largest_force_left_ev_per_angstrom": 0.02}, "structure_from_the_learned_potential": {"cubic_cell_side_angstrom": 10.366, "positions_angstrom": {"Al": [[0.713, 5.952, 3.715], [3.122, 5.387, 5.583], [7.935, 7.373, 0.518]], "O": [[6.997, 9.939, 3.939], [0.543, 3.98, 7.583], [2.435, 5.96, 4.08], [9.548, 3.76, 9.981], [8.007, 3.823, 7.828], [6.081, 5.491, 7.683], [5.363, 0.358, 9.364], [3.959, 7.068, 5.902], [7.804, 0.126, 1.418], [0.049, 0.84, 0.626], [1.306, 5.689, 10.052], [5.342, 9.244, 1.928], [5.314, 1.724, 4.552], [2.311, 1.342, 2.764], [9.701, 6.42, 7.571], [10.038, 7.38, 3.971], [2.111, 9.349, 6.387], [9.834, 4.828, 2.919], [4.744, 4.717, 5.077], [1.898, 6.188, 6.862], [9.414, 1.754, 2.805], [7.292, 2.365, 9.595], [1.922, 8.886, 3.63], [0.632, 2.058, 5.69], [10.277, 9.888, 5.0], [4.326, 7.379, 8.376], [3.189, 7.601, 0.963], [4.748, 2.89, 8.35], [1.126, 8.033, 8.588], [7.216, 0.856, 6.612], [6.179, 8.901, 6.932], [9.499, 7.287, 10.089], [5.577, 6.102, 2.454], [9.356, 1.455, 8.369], [5.837, 4.78, 0.028], [9.983, 9.482, 2.431], [3.464, 5.078, 1.107], [1.998, 1.666, 7.719], [0.052, 5.118, 5.309], [4.475, 9.404, 4.605], [7.644, 8.031, 2.159], [4.307, 0.697, 6.65], [5.213, 3.532, 2.263], [6.811, 6.833, 5.213], [6.882, 8.281, 9.845], [3.146, 9.615, 8.769], [7.469, 3.957, 4.229], [2.921, 1.667, 10.221], [9.185, 9.024, 8.058], [1.116, 6.329, 1.944], [1.052, 3.598, 1.354], [2.662, 3.732, 6.051], [8.289, 5.734, 1.164]], "Si": [[0.414, 5.452, 6.865], [6.878, 9.471, 2.382], [2.336, 6.231, 0.834], [8.749, 2.832, 8.909], [9.909, 7.682, 8.595], [9.368, 0.479, 1.855], [0.282, 8.9, 3.797], [5.044, 4.952, 1.447], [1.515, 2.914, 6.787]], "Ta": [[3.842, 1.109, 8.491], [6.247, 3.905, 8.761], [5.937, 0.039, 5.528], [1.599, 1.86, 1.15], [5.719, 7.056, 6.682], [2.7, 8.044, 7.559], [10.137, 5.084, 0.859], [5.665, 3.484, 4.091]], "Y": [[2.734, 0.364, 4.717], [7.436, 10.343, 8.66], [9.545, 3.141, 4.346], [3.844, 7.726, 3.318], [7.908, 6.214, 3.439], [4.763, 8.711, 10.172], [0.176, 0.139, 7.025]]}}, "structure_relaxed_by_dft": {"cubic_cell_side_angstrom": 10.366, "positions_angstrom": {"Al": [[0.73, 5.936, 3.718], [3.118, 5.36, 5.567], [7.93, 7.373, 0.525]], "O": [[7.013, 9.926, 3.946], [0.579, 3.986, 7.604], [2.456, 5.961, 4.068], [9.477, 3.825, 9.947], [7.98, 3.79, 7.759], [6.121, 5.541, 7.727], [5.389, 0.361, 9.323], [3.965, 7.065, 5.908], [7.8, 0.126, 1.417], [0.033, 0.903, 0.713], [1.298, 5.69, 10.036], [5.348, 9.228, 1.919], [5.473, 1.794, 4.61], [2.262, 1.364, 2.769], [9.725, 6.413, 7.594], [10.057, 7.382, 3.976], [2.17, 9.299, 6.371], [9.841, 4.826, 2.93], [4.76, 4.71, 5.144], [1.908, 6.18, 6.859], [9.295, 1.726, 2.928], [7.272, 2.415, 9.594], [1.947, 8.852, 3.565], [0.52, 2.08, 5.738], [0.061, 9.887, 5.018], [4.331, 7.402, 8.368], [3.182, 7.58, 0.959], [4.783, 2.89, 8.287], [1.138, 8.062, 8.593], [7.295, 0.79, 6.608], [6.168, 8.892, 6.908], [9.498, 7.256, 10.1], [5.509, 6.08, 2.459], [9.37, 1.455, 8.421], [5.807, 4.776, 0.045], [9.966, 9.495, 2.471], [3.413, 5.046, 1.095], [2.018, 1.653, 7.66], [0.06, 5.12, 5.325], [4.471, 9.44, 4.557], [7.647, 8.039, 2.165], [4.353, 0.686, 6.633], [5.129, 3.509, 2.284], [6.723, 6.85, 5.155], [6.888, 8.294, 9.848], [3.145, 9.629, 8.736], [7.44, 4.073, 4.201], [2.931, 1.642, 10.194], [9.196, 9.012, 8.07], [1.093, 6.304, 1.936], [1.005, 3.581, 1.336], [2.611, 3.707, 5.977], [8.298, 5.752, 1.21]], "Si": [[0.424, 5.441, 6.878], [6.875, 9.475, 2.38], [2.316, 6.224, 0.832], [8.72, 2.85, 8.877], [9.928, 7.675, 8.609], [9.336, 0.502, 1.92], [0.317, 8.888, 3.79], [4.986, 4.925, 1.453], [1.49, 2.905, 6.765]], "Ta": [[3.854, 1.054, 8.462], [6.225, 3.913, 8.763], [5.973, 0.055, 5.533], [1.626, 1.865, 1.139], [5.725, 7.06, 6.669], [2.71, 7.992, 7.545], [10.141, 5.081, 0.846], [5.668, 3.542, 4.085]], "Y": [[2.716, 0.299, 4.691], [7.47, 10.336, 8.686], [9.469, 3.158, 4.397], [3.884, 7.734, 3.285], [7.965, 6.251, 3.438], [4.75, 8.726, 10.168], [0.231, 0.126, 7.055]]}}, "run_times": ["a learned potential's quench at 7 K/ps in LAMMPS, 4 melts to a run, 4 runs (400 to 402 atoms): 4,019 to 4,699 s each on 4 vCPUs (AMD EPYC).", "a learned potential's quench of 6 small cells in LAMMPS (79 atoms): 292 s on 4 vCPUs (AMD EPYC).", "r²SCAN relaxation, 6 runs (79 to 82 atoms): 49 to 76 s each on 16 vCPUs (AMD EPYC, Intel Xeon).", "r²SCAN single point, 6 runs (79 to 82 atoms): 7 to 12 s each on 16 vCPUs (AMD EPYC).", "HSE06 single point, 6 runs (79 to 82 atoms): 16 to 39 s each on 16 vCPUs (AMD EPYC, Intel Xeon)."]}